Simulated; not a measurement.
{"formula": "Ra2PbCeO6", "space_group": "R-3", "property": "effective masses", "method": {"name": "r²SCAN without spin–orbit coupling or phonons, as the bare bands' conductivity masses, averaged over each edge's carriers at 300 K", "program": "The DFT code and BoltzTraP2 26.3.1"}, "notes": ["A carrier's mass is the harmonic mean over directions.", "The distance to the next band is the least at one k-point, among the states within 0.1 eV of the edge.", "Spin–orbit coupling on its heavy atoms can change the masses markedly.", "Values are capped at 50 mₑ. A heavier mass is only rough, and the interpolation's noise can make it far too light.", "Coordinates of k are in the reciprocal axes of the conventional cell.", "The remaining notes are on the crystal's structure and ground state.", "Nearly all the compounds of Ra from which the hull is built are copies of like elements' compounds, so a missing competing phase is likelier than usual.", "The gap in r²SCAN is typically 20 to 30% too narrow, by our tests.", "With spin–orbit coupling a gap in r²SCAN is usually too narrow, so it needn't be nearer the real one than the gap without."], "caution": "Some of these results are doubtful; see the notes after them.", "values": {"electron_mass_mₑ": "over 50", "electron_masses_by_direction_mₑ": {"in the ab plane": "over 50", "along c": "over 50"}, "electron_density_of_states_mass_mₑ": "over 50", "conduction_bottom_at": "Γ", "distance_to_the_next_conduction_band_eV": 0.01, "hole_mass_mₑ": 1.3, "hole_masses_by_direction_mₑ": {"in the ab plane": 1.3, "along c": 1.2}, "hole_density_of_states_mass_mₑ": 9.4, "effective_density_of_valence_states_at_300_K_per_cm3": 7.2e+20, "valence_top_at": "near k = (0.24, 0, 1.12)", "distance_to_the_next_valence_band_eV": 0.0}, "structure": {"cell": {"a": 6.223, "c": 15.201}, "sites": [["Ra", "6c", 0, 0, 0.2499], ["Pb", "3a", 0, 0, 0], ["Ce", "3b", 0, 0, 0.5], ["O", "18f", 0.0035, 0.4769, 0.7492]], "relaxed_in": "r²SCAN", "starting_structure": "a guess, made by putting other elements into another crystal's structure, with its cell estimated from like compounds, by learned potentials and a fit to DFT's volumes"}, "ground_state": {"method": "r²SCAN", "program": "dft", "energy_above_hull_meV_per_atom": 0, "magnetic_order": "none"}, "notes_on_the_results": {"notes": ["The conduction band comes within 0.02 eV of its bottom at the zone-boundary point k = (0, 0, 1.5) too.", "Electrons, whose edge lies at Γ: 82 mₑ in the ab plane and 72 along c, with a harmonic mean of 79. Their band comes within 0.02 eV of that edge at the zone-boundary point k = (0, 0, 1.5), where the gap counts as direct. Their density-of-states mass, with all bands and valleys, is 50 mₑ. At the edge's own wavevector, the next band lies 0.34 eV higher. Among the states within 0.1 eV of the edge, that vertical distance falls to about 0.01 eV.", "The valence band comes within 0.02 eV of its top at the zone-boundary point k = (0, 0, 1.5) too.", "The conduction band may be cerium's 4f, which r²SCAN misplaces."], "on_the_method": {"known_error": "We have no test on bands as narrow as its electrons', whose masses depend strongly on the functional, and whose real carriers often hop as small polarons."}}, "run_times": {"this_property": ["r²SCAN single point with band energies, 3 runs (10 atoms, 4×4×4 k-mesh): from 15 s (bands at 1 k-point) to 29 s (bands at 86 k-points) on 4 vCPUs (Intel Xeon), summing to 70 s.", "r²SCAN single point with band energies, 4 runs (10 atoms, 4×4×4 k-mesh): from 17 s (bands at 320 k-points) to 23 s (bands at 261 k-points) on 16 vCPUs, summing to 83 s.", "BoltzTraP2, band interpolation and Boltzmann transport (10 atoms, 8 bands, 661 irreducible k-points): 44 s on 4 vCPUs (AMD EPYC).", "Together these used 30 vCPU-minutes."]}}